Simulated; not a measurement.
{"film": "amorphous In–Ga–Zn oxide (In:Ga:Zn = 1:2:1)", "defect": "one added Cl", "series": "Added Cl atoms in amorphous In–Ga–Zn oxide (In:Ga:Zn = 1:2:1), from site to site", "method": "Plane-wave PAW DFT in our DFT code, at the one k-point (¼, ¼, ¼) and at the film's own fixed lattice. r²SCAN found the structures, with the middle of a smooth cutoff at 330 eV in the searches and then at 540 eV. HSE06, DD-PBE0 and HISS are single points at those structures, at 510 eV. DD-PBE0 has 1/ε∞ = 0.287 of exact exchange, by the film's calculated ε∞, and HISS is a double range-separated hybrid. An even number of electrons was relaxed without spin, and then tested for a lower magnetic state in r²SCAN, but not in the hybrids. \"HSE06, relaxed\" is no single point, but has each structure converged again in HSE06. At each charge DFT relaxed starting structures about the site. Where a first round of those gave a form of the wanted sort, with an even number of electrons, a learned potential proposed more. The lowest form of that sort was taken, which needn't be the lowest in the cell. Where hops were searched, it then settled, step by step, into any lower minimum that it reaches with its charge kept, either over less than 0.2 eV or, if that minimum is no hop away, by a way no higher than its lowest hop. The film wasn't annealed about it. Only the ion Cl⁻ was searched, between the film's atoms or in the place of an O that it pushes out. The first starts lay within about 3.5 Å of the chosen O, and were followed wherever they relaxed to. A hop moves the defect by over 1.5 Å, or changes which anions are bonded to each other. It keeps its charge all the way, and in r²SCAN has a barrier back of at least 0.15 eV. Ways on which the charge leaves for a band weren't aimed at, and don't count. A move of under 2.5 Å counts only if the ion both loses a metal and gains one. Changing places with an O was hardly searched. A hop may only cross the void that it's in, and leaving that can take several times as much, so the lowest doesn't show how mobile it is. A hop's barrier is r²SCAN's highest saddle over the start, with no zero-point energy or correction for images. Where it has several, those within 0.1 eV of that one were tested too, and some lower ones, as where its prefactor is large. Its rate adds the waiting time over any of them that lengthens the wait by a quarter or more in some method. An untested one may still be the slowest. A rate is along that one way, and counts no time in any minimum but the start. A hop's end may fall further. A single hop may be undone, so these aren't the activation energies of diffusion. Climbing-image nudged elastic bands (NEBs) ran towards the likeliest neighbouring minima. A saddle was sought at each hump, and any that converged was relaxed down both sides, until saddles, or NEBs with no hump, joined the two ends, or a few rounds had run. The lowest hops found are given, with each sort of end in turn. Rates are from harmonic transition-state theory with quantum modes and no thermal expansion, times Skodje and Truhlar's tunnelling factor for a parabolic barrier. A prefactor is one saddle's rate divided by exp(−barrier/kT), so it includes the zero-point energy, which the barrier leaves out. Every method's rate has r²SCAN's prefactor, in which any other mode within 15 cm⁻¹ of zero counts as 15. The modes are the whole cell's, at the lower cutoff. Structures and charges are r²SCAN's. A way that was still unjoined after a few rounds of NEBs was dropped, unless those put it under every joined hop, in which case more were run. In, Ga and Zn count as bonded to O, F or N within 2.65, 2.35 and 2.5 Å, and to Cl within 0.35 more. Two anions are bonded within 2.1 Å, or 2.3 with Cl. A metal's count of O leaves out an added O₂. Its bond to O is broken or made if it passes that length by 0.15 Å on both sides.", "film's_making": "The film is modelled by 8 cubic, periodic and stoichiometric cells of 171 atoms, with no surface and no hydrogen of their own. A learned potential cooled each from a melt, at 10 K/ps from 1,900 to 700 K, at no pressure. r²SCAN relaxed the cells to zero pressure, though a cube keeps a shear stress of about 1 GPa, and aged them: it put a vacancy (neutral, and +2) or a proton at each O, or a hydride beside each metal atom, relaxed, undid that and relaxed again, and kept any form that was over 0.04 eV lower with no O–O or metal–metal bond. A wider search can still find lower ones. A sputtered or ALD film isn't made so, and its structure may differ.", "known_errors": "At 14 sites of seven such defects in two compositions, r²SCAN's search was repeated with about twice the starts and paths. Two, of F and Cl in an O's place, found lower starts and hadn't ended. Of the others' 14 lowest barriers, eight stayed within 0.05 eV, and six fell, by 3 to 23%, so a lower hop is often missed. Converged again in cells four times as large, in r²SCAN at the lower cutoff, 13 barriers moved by 0.06 eV (root mean square; 4% of their mean), and one of them by about 20%. Another, which moves 26 atoms, didn't converge there. At the same structures, 94 r²SCAN barriers, none of them O₂'s, differed in VASP by 0.05 eV (root mean square; 4% of their mean), and the oxide ion's by 9%. Against the RPA at the same structures, 131 barriers of F, Cl, N₂ and the oxide ion differed by 8% in r²SCAN, 4% in HSE06, 5% in DD-PBE0 and 14% in HISS (root mean squares, over their mean of 1.3 eV). These defects' prefactors weren't tested, and nor was the harmonic approximation.", "lab_check": "We know of no measured barrier or rate that is surely this defect's, so these values are unchecked.", "cell": {"atoms": "In18 Ga36 Zn18 O99", "side_Å": 12.81, "film's_density_g/cm³": 5.66}, "site": "cell 7, site 159, an O that was chosen at random, apart from its cell's others", "charges": [{"charge": "−1", "start": {"it_is": "a chloride ion", "its_anions": [{"atom": "Cl", "its_metals_(and_how_many_O_each_has)": "Ga at 2.39 Å (4 O), Zn at 2.43 Å (4 O)", "Bader_charge_e": -0.67}]}, "search": "21 relaxations at neighbouring places, 28 NEBs and 21 saddles, some of which may be the same", "hops": [{"hop": "Cl moves to another place", "its_move_Å": 2.87, "its_metals": {"kept": "none", "lost": "GaZn", "gained": "Zn2"}, "saddles_on_the_way": 2, "film's_change": {"furthest_move": "Cl by 2.87 Å", "move_over_0.5_Å": "1 Cl, 1 In, 2 Ga, 8 O and 2 Zn", "bonds_broken": "2 In–O, 3 Ga–O and 2 Zn–O", "bonds_made": "1 In–O, 4 Ga–O and 2 Zn–O"}, "saddle": {"its_unstable_mode_moves_most": "Cl", "its_anions": [{"atom": "Cl", "its_metals_(and_how_many_O_each_has)": "Zn at 2.48 Å (4 O), Ga at 2.64 Å (4 O), Ga at 2.65 Å (4 O)", "Bader_charge_e": -0.7}], "atoms_within_3.5_Å_of_the_moving_Cl_xyz": "Cl 0.00 0.00 0.00; Zn 1.82 -0.29 1.65; Ga -0.20 -2.58 0.51; Ga -0.97 1.46 1.98; O 0.81 1.31 2.27; Ga 0.22 -1.06 -2.55; O -1.07 0.23 -2.58; O 0.29 -2.50 -1.31; O -1.67 2.30 0.39; O 1.35 -2.27 1.47; O -1.76 -2.43 1.40; O -2.32 -2.07 -1.43; O 3.33 -0.86 0.47", "imaginary_wavenumber_cm⁻¹": 95}, "end": {"it_is": "a chloride ion", "its_anions": [{"atom": "Cl", "its_metals_(and_how_many_O_each_has)": "Zn at 2.33 Å (4 O), Zn at 2.59 Å (5 O)", "Bader_charge_e": -0.69}]}, "end_over_the_start_eV": {"r²SCAN": 0.21, "HSE06": 0.29, "DD-PBE0": 0.3, "HISS": 0.28, "HSE06, relaxed": 0.29}, "barrier_eV": {"r²SCAN": 0.94, "HSE06": 1.0, "DD-PBE0": 1.03, "HISS": 1.06, "HSE06, relaxed": 1.01}, "barrier's_range_across_methods": {"eV": 0.13, "percent_of_their_mean": 13}, "zero-point_change_eV": -0.01, "rates": {"100 °C": {"prefactor_THz": 8.4, "log10_of_the_rate_per_second": {"r²SCAN": 0.2, "HSE06": -0.6, "DD-PBE0": -1.0, "HISS": -1.5, "HSE06, relaxed": -0.7}, "range_in_decades": 1.7}, "250 °C": {"prefactor_THz": 8.6, "log10_of_the_rate_per_second": {"r²SCAN": 3.9, "HSE06": 3.3, "DD-PBE0": 3.0, "HISS": 2.7, "HSE06, relaxed": 3.2}, "range_in_decades": 1.2}, "400 °C": {"prefactor_THz": 8.7, "log10_of_the_rate_per_second": {"r²SCAN": 5.9, "HSE06": 5.4, "DD-PBE0": 5.2, "HISS": 5.0, "HSE06, relaxed": 5.4}, "range_in_decades": 0.9}}, "notes": ["Much of the cell rearranges on the way, so its barrier and prefactor may depend strongly on the cell's size."]}, {"hop": "Cl moves to another place", "its_move_Å": 3.42, "its_metals": {"kept": "Zn", "lost": "Ga", "gained": "Ga2Zn"}, "saddles_on_the_way": 2, "film's_change": {"furthest_move": "Cl by 3.42 Å", "move_over_0.5_Å": "1 Cl, 4 In, 7 Ga, 16 O and 1 Zn", "bonds_broken": "2 In–O, 5 Ga–O and 4 Zn–O", "bonds_made": "1 In–O, 6 Ga–O and 3 Zn–O"}, "saddle": {"its_unstable_mode_moves_most": "Cl", "its_anions": [{"atom": "Cl", "its_metals_(and_how_many_O_each_has)": "Ga at 2.28 Å (4 O), Zn at 2.32 Å (4 O), Zn at 2.40 Å (4 O)", "Bader_charge_e": -0.65}], "atoms_within_3.5_Å_of_the_moving_Cl_xyz": "Cl 0.00 0.00 0.00; Ga 0.99 1.70 -1.17; Zn 0.17 -0.35 2.29; Zn -1.50 0.13 -1.86; O -0.34 -2.09 1.40; O 0.45 0.46 -2.52; O -0.21 1.67 2.25; O 2.42 1.73 0.03; O -2.73 -1.09 -0.68; Zn -2.22 -1.78 1.09; O -0.22 3.02 -0.61; Ga 1.51 -1.06 -2.60; O -2.68 -0.10 1.98; Ga -1.96 2.04 1.87; O 1.80 -2.58 -1.52", "imaginary_wavenumber_cm⁻¹": 33}, "end": {"it_is": "a chloride ion", "its_anions": [{"atom": "Cl", "its_metals_(and_how_many_O_each_has)": "Zn at 2.25 Å (4 O), Ga at 2.36 Å (4 O), Zn at 2.49 Å (4 O), Ga at 2.60 Å (4 O)", "Bader_charge_e": -0.64}]}, "end_over_the_start_eV": {"r²SCAN": 1.67, "HSE06": 1.68, "DD-PBE0": 1.68, "HISS": 1.65, "HSE06, relaxed": 1.68}, "barrier_eV": {"r²SCAN": 1.83, "HSE06": 1.93, "DD-PBE0": 1.96, "HISS": 2.01, "HSE06, relaxed": 1.94}, "barrier's_range_across_methods": {"eV": 0.19, "percent_of_their_mean": 10}, "zero-point_change_eV": 0.02, "rates": {"100 °C": {"prefactor_THz": 2.1, "log10_of_the_rate_per_second": {"r²SCAN": -12.4, "HSE06": -13.7, "DD-PBE0": -14.2, "HISS": -14.9, "HSE06, relaxed": -13.9}, "range_in_decades": 2.5}, "250 °C": {"prefactor_THz": 2.3, "log10_of_the_rate_per_second": {"r²SCAN": -5.2, "HSE06": -6.2, "DD-PBE0": -6.6, "HISS": -7.1, "HSE06, relaxed": -6.3}, "range_in_decades": 1.8}, "400 °C": {"prefactor_THz": 2.3, "log10_of_the_rate_per_second": {"r²SCAN": -1.3, "HSE06": -2.0, "DD-PBE0": -2.3, "HISS": -2.7, "HSE06, relaxed": -2.2}, "range_in_decades": 1.4}}, "notes": ["Much of the cell rearranges on the way, so its barrier and prefactor may depend strongly on the cell's size."]}], "barriers_of_the_other_hops_that_were_found,_in_r²SCAN_at_the_lower_cutoff_eV": [2.61, 2.69]}], "note_on_the_runs": "A run of rough relaxations has up to four, with the time of all and the steps of the longest.", "run_times": ["rough r²SCAN relaxations of a search, in our DFT code, 6 runs (172 atoms): 348 to 1,463 s each on 4 vCPUs (AMD EPYC, AMD EPYC 9755, Intel Xeon).", "rough r²SCAN bands, with their saddles and descents, in our DFT code, 28 runs (172 atoms): 314 to 4,790 s each on 4 vCPUs (AMD EPYC, AMD EPYC 9755, Intel Xeon).", "r²SCAN saddle search and single point, in our DFT code, 2 runs (172 atoms): 310 to 720 s each on 8 vCPUs (AMD EPYC 9755, Intel Xeon).", "single points in HSE06, DD-PBE0, HISS, with the search for lower states, in our DFT code, 4 runs (172 atoms): 40 to 62 s each on one H100.", "HSE06 saddle search and single point, in our DFT code, 2 runs (172 atoms): 30 to 52 s each on one H100.", "r²SCAN relaxation and single point, in our DFT code, 2 runs (172 atoms): 228 to 254 s each on 8 vCPUs (AMD EPYC 9755).", "HSE06 relaxation and single point, in our DFT code, 2 runs (172 atoms): 23 to 24 s each on one H100.", "the whole cell's rough r²SCAN force constants, by finite differences, in our DFT code, 3 runs (172 atoms): 177 to 193 s each on one H100."]}